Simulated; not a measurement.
{"film": "amorphous InGaZnO₄ of low density (4.75 g/cm³)", "defect": "an oxygen vacancy", "series": "Oxygen vacancies in amorphous InGaZnO₄ of low density (4.75 g/cm³), from site to site", "method": "Plane-wave PAW DFT in our DFT code, at the one k-point (¼, ¼, ¼) and at the film's own fixed lattice. r²SCAN found the structures, with the middle of a smooth cutoff at 330 eV in the searches and then at 540 eV. HSE06, DD-PBE0 and HISS are single points at those structures, at 510 eV. DD-PBE0 has 1/ε∞ = 0.337 of exact exchange, by the film's calculated ε∞, and HISS is a double range-separated hybrid. An even number of electrons was relaxed without spin, and then tested for a lower magnetic state in r²SCAN, but in the hybrids only at saddles with a narrow gap. \"HSE06, relaxed\" is no single point, but has each structure converged again in HSE06. At each charge DFT relaxed starting structures about the site, and for a full shell that stayed there a learned potential proposed more. The lowest form at the site was taken, which needn't be the lowest in the cell. Where hops were searched, it then settled, step by step, into any lower minimum that it reaches with its electrons kept, either over less than 0.2 eV or, if that minimum is no hop away, by a way no higher than its lowest hop. Values are for the settled form unless they say otherwise. A vacancy lies at that O site of the perfect film which is left over when all O are matched to those by the least movement, so it can move while trapped electrons stay on some of the same metals. An ionised one often settles at another site, and its main level then includes that move. Annealing, which wasn't done, would let an ionised one find lower sites and the glass close up further about it, and so raise its levels. A hop moves an O or H by over 1.5 Å to another site, or changes what an H is bonded to. It keeps any trapped electrons at every minimum and saddle on its way, and in r²SCAN has a barrier back of at least 0.15 eV. Its barrier is r²SCAN's highest saddle over the start, with no zero-point energy or correction for images. Where it has several, those within 0.1 eV of that one were tested too, and some lower ones, as where its prefactor is large. Its rate adds the waiting time over any of them that lengthens the wait by a quarter or more in some method. An untested one may still be the slowest. A rate is along that one way, and counts no time in any minimum but the start. A hop's end may fall further. A single hop may be undone, so these aren't the activation energies of diffusion. Climbing-image nudged elastic bands (NEBs) ran towards the likeliest neighbouring minima. A saddle was sought at each hump, and any that converged was relaxed down both sides, until saddles, or NEBs with no hump, joined the two ends, or a few rounds had run. The lowest hops found are given, with each sort of end in turn. Rates are from harmonic transition-state theory with quantum modes and no thermal expansion, times Skodje and Truhlar's tunnelling factor for a parabolic barrier. A prefactor is one saddle's rate divided by exp(−barrier/kT), so it includes the zero-point energy, which the barrier leaves out. Every method's rate has r²SCAN's prefactor, in which any other mode within 15 cm⁻¹ of zero counts as 15. The modes are the whole cell's, at the lower cutoff. Structures and charges are r²SCAN's. In, Ga and Zn count as bonded to O within 2.65, 2.35 and 2.5 Å, and to H within 2.45, 2.2 and 2.25. A bond to O is broken or made if it passes that by 0.15 Å on both sides. Coordinates are in Å from the O, the vacant site, the H or the middle of two H.", "film's_making": "The film is modelled by 8 cubic, periodic and stoichiometric cells of 168 atoms, with no surface and no hydrogen of their own. A learned potential cooled each from a melt, at 10 K/ps from 1,900 to 700 K, in a swollen box that it then released, which left it less dense, with wider voids. r²SCAN relaxed the cells to zero pressure, though a cube keeps a shear stress of about 1 GPa, and aged them: it put a vacancy (neutral, and +2) or a proton at each O, or a hydride beside each metal atom, relaxed, undid that and relaxed again, and kept any form that was over 0.04 eV lower with no O–O or metal–metal bond. A wider search can still find lower ones. A sputtered or ALD film isn't made so, and its structure may differ.", "known_errors": "At 34 sites r²SCAN's search was repeated with twice the effort and another seed. Of their 50 lowest barriers, 37 stayed within 0.05 eV. The rest moved by a median of 24%, and three several-fold, mostly as the defect began in another form. At the full cutoff and with opposite finite differences, 12 hops' r²SCAN prefactors moved by 0.08 of a decade (root mean square; 20%), but the harmonic approximation itself wasn't tested. Converged again in cells eight times as large, in r²SCAN at the lower cutoff, 61 barriers moved by 0.10 eV (root mean square; 12% of their mean), and most where the defect rearranges the film widely. Nine more had saddles whose filled level lay over r²SCAN's conduction edge or within 0.3 eV of it, and at least four of those ionised. Even with their electrons kept at the defect, the nine fell by 25% on average (17% in HSE06 at those structures), and two by over 75%. At the same structures, 31 r²SCAN barriers differed in VASP by 0.05 eV (root mean square; 6%). Against the RPA at the same structures, 36 barriers of defects with H were on average 12% lower in r²SCAN, and 7 to 8% in HSE06 and DD-PBE0, while HISS's scattered by 12%. For 24 of bare vacancies, the root mean square difference was 5% in HSE06 and DD-PBE0, 10% in r²SCAN and 14% in HISS. ", "lab_check": "We found no measured barrier or rate that is known to be this defect's, so these values are unchecked. Models of films' anneals and transistors' drift that were built on like calculations have missed their tests against measurements.", "cell": {"atoms": "In24 Ga24 Zn24 O96", "side_Å": 13.98, "film's_density_g/cm³": 4.75}, "site": "cell 8, site 141 (In2Ga), an O that was chosen at random, apart from its cell's others", "charges": [{"charge": "+2", "start": {"vacant_O_site_in_the_perfect_film": {"its_metals_(and_how_many_O_each_has)": "Ga at 1.83 Å (4 O), In at 2.10 Å (5 O), In at 2.21 Å (6 O)", "Bader_charge_e": -1.32, "electron's_potential_energy_over_the_mean_at_O_eV": 0.06}}, "search": "12 relaxations at neighbouring places, 21 NEBs and 25 saddles", "hops": [{"hop": "the vacancy moves", "saddles_on_the_way": 3, "film's_change": {"furthest_move": "Zn by 2.18 Å", "move_over_0.5_Å": "9 Zn, 29 O, 7 In and 5 Ga", "bonds_broken": "6 In–O, 2 Ga–O and 8 Zn–O", "bonds_made": "11 In–O, 1 Ga–O and 9 Zn–O"}, "saddle": {"its_unstable_mode_moves_most": "In", "moving_O's_metals": "Ga at 1.91 Å (4 O), In at 2.19 Å (5 O), In at 2.50 Å (5 O), In at 2.54 Å (5 O)", "atoms_within_3.5_Å_of_the_moving_O_xyz": "O 0.00 0.00 0.00; Ga 1.32 1.21 0.66; In 0.67 -1.67 1.24; In 0.85 0.76 -2.23; In -2.05 -0.62 -1.36; O -0.53 -0.66 -2.68; O 1.10 -2.57 -0.64; O 2.01 1.91 -0.86; O 0.47 2.34 1.76; O 2.60 0.13 1.50; O -0.15 -0.73 3.00; Zn -0.54 1.18 2.86; Ga 0.08 -2.43 -2.19", "imaginary_wavenumber_cm⁻¹": 54}, "end": {"metals_about_the_emptied_site": "GaZn2"}, "end_over_the_start_eV": {"r²SCAN": -1.27, "HSE06": -1.1, "DD-PBE0": -0.97, "HISS": -0.84, "HSE06, relaxed": -1.07}, "barrier_eV": {"r²SCAN": 0.78, "HSE06": 0.97, "DD-PBE0": 1.01, "HISS": 1.07, "HSE06, relaxed": 0.98}, "barrier's_range_across_methods": {"eV": 0.29, "percent_of_their_mean": 31}, "zero-point_change_eV": -0.04, "rates": {"100 °C": {"prefactor_THz": 17.0, "log10_of_the_rate_per_second": {"r²SCAN": 2.8, "HSE06": 0.2, "DD-PBE0": -0.5, "HISS": -1.2, "HSE06, relaxed": 0.1}, "range_in_decades": 4.0}, "250 °C": {"prefactor_THz": 15.0, "log10_of_the_rate_per_second": {"r²SCAN": 5.7, "HSE06": 3.9, "DD-PBE0": 3.4, "HISS": 2.9, "HSE06, relaxed": 3.8}, "range_in_decades": 2.8}, "400 °C": {"prefactor_THz": 14.0, "log10_of_the_rate_per_second": {"r²SCAN": 7.3, "HSE06": 5.9, "DD-PBE0": 5.5, "HISS": 5.1, "HSE06, relaxed": 5.8}, "range_in_decades": 2.2}}}, {"hop": "the vacancy moves", "saddles_on_the_way": 2, "film's_change": {"furthest_move": "O by 1.65 Å", "move_over_0.5_Å": "5 O and 1 In", "bonds_broken": "2 In–O and 1 Zn–O", "bonds_made": "2 In–O"}, "saddle": {"its_unstable_mode_moves_most": "O", "moving_O's_metals": "Ga at 1.85 Å (4 O), In at 2.18 Å (5 O), Zn at 2.35 Å (4 O)", "atoms_within_3.5_Å_of_the_moving_O_xyz": "O 0.00 0.00 0.00; Ga -1.68 0.37 0.68; In 1.76 -1.30 -0.02; Zn 0.66 1.68 1.50; O -1.17 1.66 1.89; In -0.98 -0.39 -2.64; O -2.23 -1.21 1.53; O 2.78 0.19 -1.04; O 0.73 -2.74 1.09; In -0.58 -1.95 2.45; O -3.06 1.16 -0.17; O 1.91 2.65 0.53; O 0.93 -0.30 -3.17", "imaginary_wavenumber_cm⁻¹": 135}, "end": {"metals_about_the_emptied_site": "In3Zn"}, "end_over_the_start_eV": {"r²SCAN": 0.52, "HSE06": 0.64, "DD-PBE0": 0.67, "HISS": 0.65, "HSE06, relaxed": 0.63}, "barrier_eV": {"r²SCAN": 0.87, "HSE06": 1.03, "DD-PBE0": 1.07, "HISS": 1.09, "HSE06, relaxed": 1.02}, "barrier's_range_across_methods": {"eV": 0.23, "percent_of_their_mean": 22}, "zero-point_change_eV": -0.02, "rates": {"100 °C": {"prefactor_THz": 15.0, "log10_of_the_rate_per_second": {"r²SCAN": 1.5, "HSE06": -0.7, "DD-PBE0": -1.3, "HISS": -1.6, "HSE06, relaxed": -0.6}, "range_in_decades": 3.0}, "250 °C": {"prefactor_THz": 14.0, "log10_of_the_rate_per_second": {"r²SCAN": 4.8, "HSE06": 3.3, "DD-PBE0": 2.8, "HISS": 2.6, "HSE06, relaxed": 3.3}, "range_in_decades": 2.2}, "400 °C": {"prefactor_THz": 14.0, "log10_of_the_rate_per_second": {"r²SCAN": 6.7, "HSE06": 5.5, "DD-PBE0": 5.1, "HISS": 5.0, "HSE06, relaxed": 5.5}, "range_in_decades": 1.7}}}, {"hop": "the vacancy moves", "saddles_on_the_way": 1, "film's_change": {"furthest_move": "O by 1.67 Å", "move_over_0.5_Å": "4 O, 1 In and 1 Zn", "bonds_broken": "1 Ga–O and 1 Zn–O", "bonds_made": "1 In–O and 1 Zn–O"}, "saddle": {"its_unstable_mode_moves_most": "O", "moving_O's_metals": "Ga at 1.74 Å (4 O), In at 2.00 Å (5 O)", "atoms_within_3.5_Å_of_the_moving_O_xyz": "O 0.00 0.00 0.00; Ga -0.21 0.45 1.67; In 0.00 -0.11 -2.00; O 1.61 0.06 2.41; O -1.08 -0.89 2.63; O -2.07 -0.35 -2.31; O 1.97 0.11 -2.44; In 2.79 -1.07 1.00; O -0.20 2.17 2.34; O 0.58 -2.15 -2.37; O -0.74 1.96 -2.52; Ga -2.38 1.43 -2.07", "imaginary_wavenumber_cm⁻¹": 106}, "end": {"metals_about_the_emptied_site": "InGa2"}, "end_over_the_start_eV": {"r²SCAN": 0.78, "HSE06": 0.82, "DD-PBE0": 0.83, "HISS": 0.83, "HSE06, relaxed": 0.8}, "barrier_eV": {"r²SCAN": 0.97, "HSE06": 0.97, "DD-PBE0": 0.99, "HISS": 0.97, "HSE06, relaxed": 0.99}, "barrier's_range_across_methods": {"eV": 0.02, "percent_of_their_mean": 2}, "zero-point_change_eV": -0.02, "rates": {"100 °C": {"prefactor_THz": 45.0, "log10_of_the_rate_per_second": {"r²SCAN": 0.5, "HSE06": 0.5, "DD-PBE0": 0.3, "HISS": 0.6, "HSE06, relaxed": 0.3}, "range_in_decades": 0.3}, "250 °C": {"prefactor_THz": 46.0, "log10_of_the_rate_per_second": {"r²SCAN": 4.3, "HSE06": 4.3, "DD-PBE0": 4.2, "HISS": 4.3, "HSE06, relaxed": 4.1}, "range_in_decades": 0.2}, "400 °C": {"prefactor_THz": 47.0, "log10_of_the_rate_per_second": {"r²SCAN": 6.4, "HSE06": 6.4, "DD-PBE0": 6.3, "HISS": 6.4, "HSE06, relaxed": 6.3}, "range_in_decades": 0.1}}}]}, {"charge": "0", "start": {"vacant_O_site_in_the_perfect_film": {"its_metals_(and_how_many_O_each_has)": "Ga at 1.83 Å (4 O), In at 2.10 Å (5 O), In at 2.21 Å (6 O)", "Bader_charge_e": -1.32, "electron's_potential_energy_over_the_mean_at_O_eV": 0.06}, "trapped_electrons": {"of_the_highest_filled_level": "In with 4 O has 20% (and gains 0.65 e), Ga with 3 O has 17% (and gains 0.54 e)", "closest_of_those_metals": "In–Ga at 2.61 Å, against 3.32 in the perfect film"}}, "search": "13 relaxations at neighbouring places, 16 NEBs and 22 saddles", "ionising": "It can give electrons to the conduction band. In r²SCAN the lowest such way found has its top 1.57 eV over the start. That is only an upper bound, and has no rate, since the band lies well over its true edge at this k-point. That way is lower than any hop that was found at this charge, so in r²SCAN it would probably ionise first.", "hops": [{"hop": "the vacancy moves", "saddles_on_the_way": 4, "at_the_highest": "a rearrangement on the way", "film's_change": {"furthest_move": "Zn by 2.21 Å", "move_over_0.5_Å": "4 Zn, 9 O, 4 In and 1 Ga", "bonds_broken": "5 In–O and 7 Zn–O", "bonds_made": "2 In–O, 1 Ga–O and 6 Zn–O"}, "saddle": {"its_unstable_mode_moves_most": "In", "moving_O's_metals": "Ga at 1.89 Å (4 O), In at 2.06 Å (5 O), In at 2.07 Å (4 O)", "atoms_within_3.5_Å_of_the_moving_O_xyz": "O 0.00 0.00 0.00; Ga 0.53 -1.81 -0.14; In 1.50 1.40 -0.04; In -1.89 -0.20 -0.80; O -1.28 -2.26 -0.46; O 2.04 0.29 1.90; O 1.54 -1.95 -1.65; O 1.25 -2.47 1.41; O -2.57 1.86 -0.42; O 0.47 3.01 -1.03; O 3.14 0.63 -1.05", "imaginary_wavenumber_cm⁻¹": 94}, "end": {"trapped_electrons": {"of_the_highest_filled_level": "In with 3 O has 22% (and gains 0.66 e), In with 4 O has 15% (and gains 0.45 e)", "closest_of_those_metals": "In–In at 2.85 Å, against 3.68 in the perfect film"}, "metals_about_the_emptied_site": "In2Ga"}, "end_over_the_start_eV": {"r²SCAN": 0.78, "HSE06": 0.7, "DD-PBE0": 0.68, "HISS": 0.65, "HSE06, relaxed": 0.71}, "barrier_eV": {"r²SCAN": 1.65, "HSE06": 1.77, "DD-PBE0": 1.79, "HISS": 1.71}, "barrier's_range_across_methods": {"eV": 0.14, "percent_of_their_mean": 8}, "zero-point_change_eV": 0.05, "other_saddles_that_slow_it": [{"over_r²SCAN's_highest_eV": {"r²SCAN": 0.06, "HSE06": 0.01, "DD-PBE0": 0.08, "HISS": 0.16}, "imaginary_wavenumber_cm⁻¹": 97, "zero-point_change_eV": 0.05, "prefactor_THz": {"100 °C": 1.0, "250 °C": 1.4, "400 °C": 1.6}}], "rates": {"100 °C": {"prefactor_THz": 2.4, "log10_of_the_rate_per_second": {"DD-PBE0": -13.2, "HISS": -13.3}, "range_in_decades": 0.1}, "250 °C": {"prefactor_THz": 3.4, "log10_of_the_rate_per_second": {"DD-PBE0": -5.9, "HISS": -5.9}, "range_in_decades": 0.1}, "400 °C": {"prefactor_THz": 3.9, "log10_of_the_rate_per_second": {"DD-PBE0": -1.8, "HISS": -1.8}, "range_in_decades": 0.0}}, "notes": ["At the saddle, in r²SCAN and HSE06, the highest filled level lies over the conduction edge or within 0.3 eV of it, so in a larger cell the band may take its electrons.", "At the saddle, in r²SCAN, HSE06, DD-PBE0 and HISS, two electrons are unpaired, though the structure was found without spin.", "At the saddle, a run in relaxed HSE06 failed.", "Its rates count the other saddle given too, while the barrier and the prefactor beside them are those of r²SCAN's highest alone. A height over it is from single points at both saddles, as the search left them, with spin tested only at a narrow gap."]}]}], "note_on_the_runs": "A run of rough relaxations has up to four, with the time of all and the steps of the longest.", "run_times": ["rough r²SCAN relaxations of a search, in our DFT code, 7 runs (167 atoms): 67 to 900 s each on 8 vCPUs (AMD EPYC).", "rough r²SCAN bands, with their saddles and descents, in our DFT code, 37 runs (167 atoms): 165 to 2,388 s each on 8 vCPUs (AMD EPYC).", "r²SCAN saddle search and single point, in our DFT code, 5 runs (167 atoms): 369 to 732 s each on 8 vCPUs (AMD EPYC).", "single points in HSE06, DD-PBE0, HISS, with the search for lower states, in our DFT code, 8 runs (167 atoms): 43 to 158 s each on one H200.", "HSE06 saddle search and single point, in our DFT code, 3 runs (167 atoms): 36 to 49 s each on one H200.", "r²SCAN relaxation and single point, in our DFT code, 4 runs (167 atoms): 248 to 354 s each on 8 vCPUs (AMD EPYC).", "HSE06 relaxation and single point, in our DFT code, 4 runs (167 atoms): 24 to 31 s each on one H200.", "the whole cell's rough r²SCAN force constants, by finite differences, in our DFT code, 6 runs (167 atoms): 179 to 221 s each on one H200.", "the whole cell's rough r²SCAN force constants, by finite differences, in our DFT code (167 atoms): 244 s on one H100.", "single points in r²SCAN, HSE06, DD-PBE0, HISS, with the search for lower states, in our DFT code, 4 runs (167 atoms): 45 to 271 s each on one H100."]}